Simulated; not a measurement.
{"property": "nucleation of a metal on a surface: a small cluster, flat against heaped", "metal": "Sb", "atoms": 3, "substrate": "bare WC(0001), ending in W", "series": ["Sb clusters on bare WC(0001), ending in W, by the number of atoms", "Clusters of 3 atoms on bare WC(0001), ending in W, by the metal", "Clusters of 3 Sb atoms, by the substrate"], "slab": "The slab was cut from the bulk crystal, with 7 atomic layers, and W outermost on both sides. The lowest 3 are held at the bulk's places. Its cell has 84 atoms.", "method": "Plane-wave PAW DFT, with a dipole correction, a 3×3 k-mesh and 0.15 eV of Gaussian smearing, from which the energies are extrapolated to none. r²SCAN+rVV10 (cutoff 450 eV) chose the structures. RPBE (420 eV) and PBEsol (420 eV) relaxed those again wherever they give a value, with no wider search. All are on r²SCAN+rVV10's lattice. In the DFT code each final energy had a search for lower electronic states with collinear spins, which doesn't try every magnetic order. There is no spin–orbit, zero-point or thermal term, and no vibrations were calculated. The free atom is in each method's lowest state, which needn't be the real atom's.", "search": "The learned potentials PET-MAD-S v1.6.0 and PET-OMat-S v1.0.0 (with D3) and a third one relaxed 390 random, grown and altered starts, and any that split or came within 4.3 Å of its periodic image was dropped. r²SCAN+rVV10 at 450 eV on a 2×2 k-mesh shifted off Γ began to relax 13 of their low structures, and went on with 5, of which 2 had the full settings. A potential also chose some of the relaxations' steps, but every structure here ends on DFT's own forces (at most 0.06 eV/Å, or 0.08 in the other relaxed methods).", "definitions": "A cluster is heaped if an atom sits on top of others, or stands over 1.2 Å above one and clearly further from the slab, so an upright one counts. Any other is called flat, and can be tilted, puckered or even three-dimensional. Either may be a saddle. One under which a bond of the slab has parted counts apart, as reacted. Reactions, alloying and defects weren't searched for. But for their difference, the energies are of the lower of flat and heaped, and a positive binding is a gain.", "known_errors": "This method missed our own marks against measurements. In r²SCAN+rVV10, dimers' binding on metals had a median error of 47% (0.09 eV; always guessing the measured median gives 34%), too strong in 6 of 14, with the right sign in 10 of 11 changes over 0.1 eV. Lone atoms' binding, nearly all on metals, had a median error of 26% (0.53 eV; always guessing the measured median gives 15%), too strong in 21 of 26, with the right sign in 48 of 62 changes over 0.1 eV. Whether the flat cluster of six is the lower gave the observed wetting in 50 of 59 pairs, and wrongly said 'wets' in 9 and 'does not wet' in 0, while guessing that metals alone are wetted gets 50. No nitride, silica or passivated face was among these. A search of twice the effort from another seed, on 25 random pairs of this sort, ended over 0.1 eV lower for 8 of 129 structures and as much higher for 1 (by at most 1.2 eV, or 11% of that one's binding against free atoms). It found 6 forms that the first hadn't, and missed 3. With a denser mesh (and a metal one layer thicker) or a wider sheet, the binding per atom of 12 clusters of four against free atoms moved by at most 0.09 eV (2%). Heaped less flat moved by at most 0.11 eV (10% of its mean size), but for one case whose new search missed the lowest heap, by 2.0 eV.", "energies_eV": {"binding per atom, against lone adatoms": {"r²SCAN+rVV10": 0.05, "RPBE": 0.06, "PBEsol": 0.09}, "binding of the last atom, against a lone adatom": {"r²SCAN+rVV10": 0.23, "RPBE": 0.22, "PBEsol": 0.22}, "binding per atom, against free atoms": {"r²SCAN+rVV10": 4.69, "RPBE": 3.91, "PBEsol": 4.91}}, "agreement_on_the_sign": {"binding per atom, against lone adatoms": "all 3 methods agree"}, "forms_not_found": {"heaped": "Of the heaped structures that r²SCAN+rVV10 followed, 2 became flat, 1 fell apart and 1 came too near its periodic image."}, "structures_in_r²SCAN+rVV10": {"surface_cell_ang": [[10.07, 0.0], [-5.04, 8.72]], "flat": {"shape": "planar", "raised_atoms": 0, "distances_between_neighbours_ang": [3.5, 3.51], "each_atom's_nearest_in_the_slab_ang": ["W 2.73, W 2.78, W 2.84", "W 2.79, W 2.83, W 2.83", "W 2.73, W 2.79, W 2.84"], "heights_over_the_clean_slab's_highest_atom_but_H_ang": [2.2, 2.29, 2.2], "largest_move_of_a_slab_atom_but_H_ang": 0.07, "bader_charge_e": -0.86, "atoms'_Hirshfeld_moments_muB": [0.0, 0.0, 0.0], "moment_of_the_cell_muB": 0.0, "work_function_eV": 5.07, "binding_within_the_cluster_lifted_off_and_frozen_eV": 1.76, "binding_of_that_frozen_cluster_to_the_slab_eV": 12.3, "distance_to_its_periodic_image_ang": 5.7, "atoms_from_its_middle_ang": ["Sb -2.32 -2.02 -0.03", "Sb -0.59 1.03 0.06", "Sb 2.91 1.00 -0.03"], "nearest_slab_atoms_ang": ["W -3.97 -1.94 -2.21", "W 3.66 2.47 -2.21", "W -1.33 -3.44 -2.21", "W 3.65 -0.57 -2.21", "W -1.40 2.43 -2.21", "W 1.09 0.91 -2.21", "W -1.33 -0.49 -2.21"]}}, "lone_adatom": {"binding_against_the_free_atom_eV": {"r²SCAN+rVV10": 4.64, "RPBE": 3.85, "PBEsol": 4.81}, "in_r²SCAN+rVV10": {"each_atom's_nearest_in_the_slab_ang": ["W 2.68, W 2.68"], "heights_over_the_clean_slab's_highest_atom_but_H_ang": [2.21], "largest_move_of_a_slab_atom_but_H_ang": 0.1, "bader_charge_e": -0.34, "atoms'_Hirshfeld_moments_muB": [0.0], "moment_of_the_cell_muB": 0.0, "work_function_eV": 5.03}}, "free_atom's_unpaired_electrons": {"r²SCAN+rVV10": 3.0, "RPBE": 3.0, "PBEsol": 3.0}, "clean_slab_in_r²SCAN+rVV10": {"work_function_eV": 5.18}, "other_runs": "Those of the lone adatom, the clean slab and the other references are in this pair's record of two atoms, and each smaller cluster's in its own.", "run_times": ["relaxations with a learned potential, and not DFT, 3 runs (87 atoms): 1 to 15 s each on one shared H100.", "search for a cluster's structures on the learned potential PET-MAD-S v1.6.0 (87 atoms): 503 s on 8 vCPUs (AMD EPYC).", "search for a cluster's structures on the learned potential PET-OMat-S v1.0.0 (87 atoms): 444 s on 8 vCPUs (AMD EPYC).", "r²SCAN+rVV10 points of a first look at a cluster, in the DFT code, 4 runs (87 atoms): 10 to 15 s each on one H100.", "r²SCAN+rVV10 points of a first look at a cluster (first steps chosen on PET-MAD-S v1.6.0, corrected to them), in the DFT code, 5 runs (87 atoms): 18 to 24 s each on one H100.", "r²SCAN+rVV10 points of a first look at a cluster (first steps chosen on PET-OMat-S v1.0.0, corrected to them), in the DFT code, 4 runs (87 atoms): 16 to 28 s each on one H100.", "r²SCAN+rVV10 points that relax a cluster (first steps chosen on PET-OMat-S v1.0.0, corrected to them), in the DFT code (87 atoms): 22 s on one H100.", "r²SCAN+rVV10 points that relax a cluster (first steps chosen on PET-MAD-S v1.6.0, corrected to them), in the DFT code, 2 runs (87 atoms): 30 to 65 s each on one H100.", "r²SCAN+rVV10 points that relax a cluster, with the search for lower states (first steps chosen on PET-OMat-S v1.0.0, corrected to them), in the DFT code (87 atoms): 47 s on one H100.", "r²SCAN+rVV10 points that relax a cluster, with the search for lower states, in the DFT code (87 atoms): 69 s on one H100.", "RPBE points that relax a cluster, with the search for lower states (first steps chosen on PET-OMat-S v1.0.0, corrected to them), in the DFT code (87 atoms): 25 s on one H100.", "PBEsol points that relax a cluster, with the search for lower states (first steps chosen on PET-OMat-S v1.0.0, corrected to them), in the DFT code (87 atoms): 26 s on one H100.", "r²SCAN+rVV10 single points of a cluster lifted off its slab, with the search for lower states, in the DFT code (3 atoms): 15 s on one H100."]}